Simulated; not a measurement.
{"material": "Fm-3m ThGe(100) on P4₂/nmc HfO₂(001)", "family": "metals on semiconductors and insulators", "design": {"substrate": "HfO2 P4_2/nmc", "film": "ThGe", "fit": 1}, "method": "One abrupt interface between two stoichiometric slabs in vacuum, at 0 K, with the film strained to the substrate. Indices are on the axes of each space group's standard setting. Each crystal was relaxed beforehand in r²SCAN+rVV10 in VASP. The learned potential PET-MAD ranked its faces and endings, and with D3 chose the arrangement, and but for magnetic metals and some other magnets set the film's thinning and inner displacements and each slab's far face, which DFT holds as they are. r²SCAN+rVV10 in our DFT code (PAW, 480 eV, dipole correction) relaxed up to 6 Å on each side of the interface, and the same atoms of each slab alone, for up to three pairs of endings. The values are those of the pair with the highest work of separation less the cost of its two cuts, which is the potential's less what the bare slabs gain in DFT. Band edges are those of the unstrained bulk crystals in HSE06, plus any spin–orbit shift from r²SCAN in VASP, lined up by the atoms' potentials in each slab's middle, and followed to the interface along any field there.", "check_against_measurements": {"summary": "The barriers were compared with published measurements on 249 pairs, whatever face was measured and with a pair's two barriers related by its measured gap, and were 0.45 eV off for electrons and 0.53 for holes (root mean square), with the largest misses on wide gaps. Their differences between two substrates under one metal beat predicting none, though for electrons only narrowly without the gaps of over 5 eV, but those between two metals on one substrate didn't: they were 0.44 eV off against 0.38, though 70% of those measured at 0.2 eV or more had the right sign. The works were compared with those of 62 pairs, mostly from liquid drops on ceramics or glass and then raised by 28% (the median by which the solid metals' calculated surface energies exceed their liquids' measured surface tensions), and were 0.76 J/m² too high on average, most of all on nitrides, SiC and diamond, and their differences were worse than predicting none (1.04 against 0.54 J/m²). The dipole is unchecked. Where two metals' barriers were calculated to differ by 0.65 eV or more, the measured difference was typically a third of that, so a ranking of metals is the calculation's, and may not hold in real contacts. The 25 electron barriers that were calculated at 0.6 eV or less, with 1.5 eV or more for holes, were 0.5 eV too low on average. About a fifth of the library was added after this comparison: most of its magnets, ordered alloys and semimetals, every crystal of over 24 atoms, and those with Pr, Nd or a noble gas. Eleven electron barriers with those metals, seven of them Cr's, were then 0.77 eV off, or 0.43 without Cr on BN, which was 2.2 eV too low. Three more were stopped unfinished.", "properties": {"electron barrier": {"bar": "missed, with an error in a change of substrate of 0.63 eV, against a bar of 0.40 and 1.31 for predicting no change", "least_change_taken_as_resolved": "0.65 eV"}, "hole barrier": {"bar": "missed, with an error in a change of substrate of 0.80 eV, against a bar of 0.40 and 1.71 for predicting no change", "least_change_taken_as_resolved": "0.8 eV"}}, "failed": {"a barrier's change between two metals on one substrate": "an error of 0.44 eV, against a bar of 0.40 and 0.38 for predicting no change", "work of separation": "an error in a change of 1.04 J/m², against a bar of 0.45 and 0.54 for predicting no change"}}, "known_limit": "Against measurements of liquid metals on crystals with a gap, this method's works of separation did worse than predicting no change. They are those of ideal, clean faces, and can be many times the measured ones, above all on diamond, SiC and nitrides.", "warnings": ["Nothing tests how far the two crystals would react in time, or whether this interface could be grown. Other faces, endings or oxygen contents can give very different values."], "caution": "Some of these results are doubtful; see the notes after them.", "substrate": {"formula": "HfO2", "space_group": "P4_2/nmc", "lattice_lengths_A": [3.564, 3.564, 5.152], "face": "(001)", "cells_in_the_ending": 1, "outer_planes_before_relaxing": "O, Hf at 1.0 Å, O at 2.1 Å, O at 2.6 Å", "on_the_relaxed_bare_face": "each element's outermost atom lies at a depth of 0.0 Å for O and 0.9 Å for Hf", "hse06_gap_eV": 6.3, "r2scan_rvv10_gap_without_spin_orbit_coupling_eV": 5.16, "spin_orbit_coupling_included": true, "bare_ionisation_energy_eV": 9.05, "bare_electron_affinity_eV": 2.75}, "film": {"formula": "ThGe", "space_group": "Fm-3m", "lattice_lengths_A": [6.074, 6.074, 6.074], "face": "(100)", "cells_in_the_ending": 1, "outer_planes_before_relaxing": "ThGe, ThGe at 3.0 Å", "on_the_relaxed_bare_face": "each element's outermost atom lies at a depth of 0.0 Å for Ge and 0.1 Å for Th", "note": "The lattice lengths are the unstrained crystal's, and the bare levels the strained film's.", "bare_work_function_eV": 4.01}, "fit": "5 cells of ThGe(100) on 8 of HfO₂(001), with [031] along [110], in 101.6 Å² and 208 atoms; the film is strained by +5.0% and +5.0% in the plane and −1.1% along its normal", "values": {"electron_barrier_eV": 1.56, "hole_barrier_eV": 4.75, "work_of_separation_J_per_m2": 1.46, "shortest_distance_across_A": 2.26, "interface_dipole_eV": -0.3}, "standard_errors": {}, "definitions": {"electron_barrier_eV": "The substrate's conduction edge less the Fermi level.", "hole_barrier_eV": "The Fermi level less the substrate's valence edge.", "work_of_separation_J_per_m2": "The energy to part the interface into two relaxed slabs, with the film still strained.", "shortest_distance_across_A": "The shortest distance between an atom of the substrate and one of the film.", "interface_dipole_eV": "How far joining raises the film's levels against the substrate's, from where a common vacuum level puts them."}, "search": ["the learned potential PET-MAD, with D3's dispersion, relaxed 32 placings, and has a work of separation of 1.44 J/m² for this one", "HfO₂ ends, before relaxing and in one cell of its face, in O, Hf at 1.0 Å, O at 2.1 Å, O at 2.6 Å", "ThGe ends, before relaxing and in one cell of its face, in ThGe, ThGe at 3.0 Å"], "other_endings": [], "bonding": "shortest distance across 2.26 Å (Th–O, the film's atom first); contacts within 1.17 times their covalent radii and 0.7 Å of both atoms' shortest: Th–O 6.9 per nm² at 2.26–2.58 Å, Ge–Hf 3.9 per nm² at 2.72–3.25 Å", "structure": {"cell_A": [[7.128, 7.128, 0.0], [-7.128, 7.128, 0.0], [0.0, 0.0, 43.2]], "symbols": "O Hf O O Hf O O Hf O O Hf O O Hf O O Hf O O Hf O O Hf O O Hf O O Hf O O Hf O O Hf O O Hf O O Hf O O Hf O O Hf O O Hf O O Hf O O Hf O O Hf O O Hf O O Hf O O Hf O O Hf O O Hf O O Hf O O Hf O O Hf O O Hf O O Hf O O Hf O O Hf O O Hf O O Hf O O Hf O O Hf O O Hf O O Hf O O Hf O O Hf O O Hf O O Hf O O Hf O O Hf O O Hf O O Hf O O Hf O O Hf O O Hf O O Hf O O Hf O O Hf O O Hf O O Hf O O Hf O O Hf O Th Ge Th Ge Th Ge Th Ge Th Ge Th Ge Th Ge Th Ge Th Ge Th Ge Th Ge Th Ge Th Ge Th Ge Th Ge Th Ge Th Ge Th Ge Th Ge Th Ge", "substrate_atoms": 168, "positions_from_the_learned_potential_A": [[-1.81, 3.57, 7.21], [-1.8, 5.35, 8.15], [-3.59, 5.36, 9.08], [-1.8, 3.57, 9.81], [3.54, 10.69, 10.79], [-3.57, 5.35, 11.79], [-1.78, 3.56, 12.38], [-1.78, 5.35, 13.4], [-3.56, 5.35, 14.44], [-1.78, 3.56, 14.94], [-3.56, 3.56, 15.97], [-3.56, 5.35, 17.01], [-1.78, 3.56, 17.51], [-1.78, 5.35, 18.55], [-3.57, 5.49, 19.63], [-1.85, 3.65, 20.16], [-3.54, 3.67, 21.24], [-3.09, 5.51, 22.21], [-1.4, 3.56, 22.74], [-1.35, 5.43, 23.49], [-2.71, 5.6, 24.93], [-1.81, 7.14, 7.21], [-1.8, 8.92, 8.15], [-3.59, 8.92, 9.08], [-1.8, 7.14, 9.81], [-3.59, 7.13, 10.79], [-3.57, 8.91, 11.79], [-1.78, 7.13, 12.38], [-1.78, 8.91, 13.4], [-3.56, 8.91, 14.44], [-1.78, 7.13, 14.94], [-3.56, 7.13, 15.97], [-3.56, 8.91, 17.01], [-1.78, 7.13, 17.51], [-1.78, 8.91, 18.55], [-3.55, 8.84, 19.7], [-1.7, 7.2, 20.26], [-3.64, 7.12, 21.04], [-3.53, 8.73, 22.44], [-1.2, 7.4, 23.06], [-1.68, 9.04, 24.08], [-4.77, 7.47, 24.98], [-5.37, 7.14, 7.21], [1.76, 1.79, 8.15], [-0.02, 1.79, 9.08], [-5.37, 7.14, 9.81], [7.1, 7.13, 10.79], [-0.0, 1.78, 11.79], [-5.34, 7.13, 12.38], [1.78, 1.78, 13.4], [0.0, 1.78, 14.44], [-5.35, 7.13, 14.94], [0.0, 0.0, 15.97], [0.0, 1.78, 17.01], [-5.35, 7.13, 17.51], [1.78, 1.78, 18.55], [0.02, 2.07, 19.53], [-5.45, 7.18, 20.06], [0.01, 14.02, 21.2], [0.05, 1.61, 22.09], [-5.32, 6.8, 22.56], [-5.48, 8.63, 23.49], [-0.02, 1.43, 24.69], [1.76, 3.57, 7.21], [1.76, 5.35, 8.15], [-0.02, 5.36, 9.08], [1.76, 3.57, 9.81], [-0.02, 3.56, 10.79], [-0.0, 5.35, 11.79], [1.78, 3.56, 12.38], [1.78, 5.35, 13.4], [-0.0, 5.35, 14.44], [1.78, 3.56, 14.94], [0.0, 3.56, 15.97], [-0.0, 5.35, 17.01], [1.78, 3.56, 17.51], [1.78, 5.35, 18.55], [0.01, 5.19, 19.54], [1.94, 3.63, 20.18], [0.03, 3.58, 21.0], [0.23, 5.47, 22.03], [1.79, 3.44, 22.86], [1.87, 5.39, 23.51], [0.23, 5.4, 24.75], [1.76, 7.14, 7.21], [1.76, 8.92, 8.15], [-0.02, 8.92, 9.08], [1.76, 7.14, 9.81], [-0.02, 7.13, 10.79], [-0.0, 8.91, 11.79], [1.78, 7.13, 12.38], [1.78, 8.91, 13.4], [-0.0, 8.91, 14.44], [1.78, 7.13, 14.94], [0.0, 7.13, 15.97], [-0.0, 8.91, 17.01], [1.78, 7.13, 17.51], [1.78, 8.91, 18.55], [-0.02, 9.05, 19.63], [1.72, 7.22, 20.16], [0.05, 7.42, 21.26], [0.4, 9.22, 22.2], [1.93, 7.32, 22.88], [1.92, 9.1, 23.84], [0.13, 9.62, 24.72], [1.76, 10.7, 7.21], [1.76, 12.48, 8.15], [-0.02, 12.48, 9.08], [1.76, 10.7, 9.81], [-0.02, 10.69, 10.79], [-0.0, 12.48, 11.79], [1.78, 10.69, 12.38], [-5.35, 5.35, 13.4], [0.0, 12.47, 14.44], [1.78, 10.69, 14.94], [-0.0, 10.69, 15.97], [0.0, 12.47, 17.01], [1.78, 10.69, 17.51], [-5.35, 5.35, 18.55], [-0.01, 12.47, 19.64], [1.84, 10.85, 20.23], [-0.03, 10.77, 21.03], [-0.28, 12.32, 22.25], [2.32, 10.94, 23.11], [-4.75, 5.52, 24.25], [0.37, 12.59, 24.82], [-1.81, 10.7, 7.21], [5.32, 5.35, 8.15], [3.54, 5.36, 9.08], [-1.8, 10.7, 9.81], [3.54, 3.56, 10.79], [3.56, 5.35, 11.79], [-1.78, 10.69, 12.38], [5.35, 5.35, 13.4], [3.56, 5.35, 14.44], [-1.78, 10.69, 14.94], [3.56, 3.56, 15.97], [3.56, 5.35, 17.01], [-1.78, 10.69, 17.51], [5.35, 5.35, 18.55], [3.59, 5.68, 19.5], [-1.9, 10.76, 20.22], [-3.58, 10.55, 21.36], [3.37, 5.34, 22.01], [-2.06, 10.73, 23.14], [-1.54, 12.49, 24.07], [3.4, 5.18, 24.77], [5.32, 7.14, 7.21], [5.32, 8.92, 8.15], [3.54, 8.92, 9.08], [5.33, 7.14, 9.81], [3.54, 7.13, 10.79], [3.56, 8.91, 11.79], [5.35, 7.13, 12.38], [-1.78, 1.78, 13.4], [3.56, 8.91, 14.44], [5.35, 7.13, 14.94], [3.56, 7.13, 15.97], [3.56, 8.91, 17.01], [5.35, 7.13, 17.51], [-1.78, 1.78, 18.55], [3.54, 8.93, 19.61], [5.43, 7.28, 20.22], [3.56, 7.16, 21.08], [3.75, 8.99, 22.17], [5.24, 7.0, 22.97], [-1.69, 1.76, 23.59], [3.83, 9.06, 24.78], [-3.0, 8.98, 35.83], [2.7, 4.7, 35.99], [2.7, 4.7, 32.95], [-3.01, 8.98, 32.94], [-2.98, 8.99, 29.87], [2.73, 4.68, 29.95], [2.67, 4.84, 26.93], [-2.78, 9.08, 26.6], [1.28, 7.56, 35.83], [-0.15, 10.41, 35.99], [-0.15, 10.4, 32.95], [1.27, 7.56, 32.94], [1.25, 7.56, 29.94], [-0.17, 10.4, 29.95], [-0.02, 10.52, 26.92], [1.32, 7.61, 26.96], [-4.43, 4.7, 35.83], [-5.85, 7.56, 35.99], [-5.85, 7.55, 32.95], [-4.43, 4.71, 32.94], [-4.42, 4.75, 29.95], [-5.84, 7.57, 29.86], [-6.26, 7.46, 26.72], [-4.5, 4.68, 27.04], [-0.15, 3.28, 35.83], [-1.57, 6.13, 35.99], [-1.57, 6.13, 32.95], [-0.15, 3.28, 32.94], [-0.13, 3.24, 29.99], [-1.58, 6.17, 29.93], [-1.48, 5.91, 26.93], [-0.25, 3.24, 27.12], [5.55, 6.13, 35.83], [4.13, 8.98, 35.99], [4.13, 8.98, 32.95], [5.55, 6.13, 32.94], [5.54, 6.11, 29.94], [4.1, 8.99, 30.04], [4.03, 8.95, 27.09], [5.39, 6.09, 27.0]], "relaxed_positions_A": [[-1.81, 3.57, 7.21], [-1.8, 5.35, 8.15], [-3.59, 5.36, 9.08], [-1.8, 3.57, 9.81], [3.54, 10.69, 10.79], [-3.57, 5.35, 11.79], [-1.78, 3.56, 12.38], [-1.78, 5.35, 13.4], [-3.56, 5.35, 14.44], [-1.78, 3.56, 14.94], [-3.56, 3.56, 15.97], [-3.56, 5.35, 17.01], [-1.78, 3.56, 17.51], [-1.78, 5.35, 18.55], [-3.57, 5.56, 19.55], [-1.87, 3.64, 20.15], [-3.51, 3.67, 21.34], [-3.01, 5.51, 22.1], [-1.45, 3.55, 22.77], [-1.39, 5.43, 23.52], [-2.8, 5.82, 24.84], [-1.81, 7.14, 7.21], [-1.8, 8.92, 8.15], [-3.59, 8.92, 9.08], [-1.8, 7.14, 9.81], [-3.59, 7.13, 10.79], [-3.57, 8.91, 11.79], [-1.78, 7.13, 12.38], [-1.78, 8.91, 13.4], [-3.56, 8.91, 14.44], [-1.78, 7.13, 14.94], [-3.56, 7.13, 15.97], [-3.56, 8.91, 17.01], [-1.78, 7.13, 17.51], [-1.78, 8.91, 18.55], [-3.57, 8.83, 19.63], [-1.68, 7.25, 20.22], [-3.66, 7.11, 21.02], [-3.53, 8.72, 22.37], [-1.19, 7.4, 23.04], [-1.88, 9.03, 24.03], [-4.98, 7.4, 25.0], [-5.37, 7.14, 7.21], [1.76, 1.79, 8.15], [-0.02, 1.79, 9.08], [-5.37, 7.14, 9.81], [7.1, 7.13, 10.79], [-0.0, 1.78, 11.79], [-5.34, 7.13, 12.38], [1.78, 1.78, 13.4], [0.0, 1.78, 14.44], [-5.35, 7.13, 14.94], [0.0, 0.0, 15.97], [0.0, 1.78, 17.01], [-5.35, 7.13, 17.51], [1.78, 1.78, 18.55], [0.01, 2.08, 19.49], [-5.49, 7.19, 20.05], [-0.01, 14.03, 21.27], [0.1, 1.65, 22.06], [-5.33, 6.8, 22.55], [-5.46, 8.65, 23.48], [0.06, 1.63, 24.67], [1.76, 3.57, 7.21], [1.76, 5.35, 8.15], [-0.02, 5.36, 9.08], [1.76, 3.57, 9.81], [-0.02, 3.56, 10.79], [-0.0, 5.35, 11.79], [1.78, 3.56, 12.38], [1.78, 5.35, 13.4], [0.0, 5.35, 14.44], [1.78, 3.56, 14.94], [0.0, 3.56, 15.97], [0.0, 5.35, 17.01], [1.78, 3.56, 17.51], [1.78, 5.35, 18.55], [-0.0, 5.18, 19.5], [1.92, 3.62, 20.15], [0.02, 3.56, 21.03], [0.18, 5.46, 21.99], [1.79, 3.48, 22.77], [1.82, 5.42, 23.46], [0.25, 5.4, 24.7], [1.76, 7.14, 7.21], [1.76, 8.92, 8.15], [-0.02, 8.92, 9.08], [1.76, 7.14, 9.81], [-0.02, 7.13, 10.79], [-0.0, 8.91, 11.79], [1.78, 7.13, 12.38], [1.78, 8.91, 13.4], [0.0, 8.91, 14.44], [1.78, 7.13, 14.94], [0.0, 7.13, 15.97], [0.0, 8.91, 17.01], [1.78, 7.13, 17.51], [1.78, 8.91, 18.55], [0.0, 9.07, 19.58], [1.71, 7.21, 20.14], [0.05, 7.43, 21.28], [0.4, 9.24, 22.17], [1.88, 7.35, 22.84], [1.76, 9.1, 23.92], [-0.1, 9.62, 24.67], [1.76, 10.7, 7.21], [1.76, 12.48, 8.15], [-0.02, 12.48, 9.08], [1.76, 10.7, 9.81], [-0.02, 10.69, 10.79], [-0.0, 12.48, 11.79], [1.78, 10.69, 12.38], [-5.35, 5.35, 13.4], [0.0, 12.47, 14.44], [1.78, 10.69, 14.94], [0.0, 10.69, 15.97], [0.0, 12.47, 17.01], [1.78, 10.69, 17.51], [-5.35, 5.35, 18.55], [-0.01, 12.45, 19.6], [1.89, 10.87, 20.23], [-0.01, 10.78, 21.0], [-0.32, 12.29, 22.22], [2.35, 10.92, 23.17], [-4.92, 5.46, 24.41], [0.21, 12.32, 24.81], [-1.81, 10.7, 7.21], [5.32, 5.35, 8.15], [3.54, 5.36, 9.08], [-1.8, 10.7, 9.81], [3.54, 3.56, 10.79], [3.56, 5.35, 11.79], [-1.78, 10.69, 12.38], [5.35, 5.35, 13.4], [3.56, 5.35, 14.44], [-1.78, 10.69, 14.94], [3.56, 3.56, 15.97], [3.56, 5.35, 17.01], [-1.78, 10.69, 17.51], [5.35, 5.35, 18.55], [3.59, 5.63, 19.48], [-1.89, 10.72, 20.18], [-3.57, 10.61, 21.36], [3.4, 5.4, 22.0], [-2.19, 10.75, 23.1], [-1.69, 12.51, 24.05], [3.35, 5.29, 24.71], [5.32, 7.14, 7.21], [5.32, 8.92, 8.15], [3.54, 8.92, 9.08], [5.33, 7.14, 9.81], [3.54, 7.13, 10.79], [3.56, 8.91, 11.79], [5.35, 7.13, 12.38], [-1.78, 1.78, 13.4], [3.56, 8.91, 14.44], [5.35, 7.13, 14.94], [3.56, 7.13, 15.97], [3.56, 8.91, 17.01], [5.35, 7.13, 17.51], [-1.78, 1.78, 18.55], [3.54, 8.88, 19.55], [5.44, 7.24, 20.17], [3.56, 7.21, 21.07], [3.85, 8.97, 22.12], [5.36, 7.06, 22.97], [-1.72, 1.79, 23.73], [3.69, 9.03, 24.74], [-3.2, 9.2, 35.76], [2.51, 4.92, 35.93], [2.51, 4.92, 32.88], [-3.2, 9.2, 32.87], [-3.18, 9.19, 29.81], [2.54, 4.89, 29.86], [2.58, 4.99, 26.84], [-3.05, 9.32, 26.47], [1.08, 7.77, 35.76], [-0.34, 10.62, 35.93], [-0.34, 10.62, 32.88], [1.08, 7.77, 32.87], [1.07, 7.79, 29.85], [-0.38, 10.61, 29.86], [-0.15, 10.71, 26.79], [1.17, 7.79, 26.84], [-4.62, 4.92, 35.76], [-6.05, 7.77, 35.93], [-6.05, 7.77, 32.88], [-4.63, 4.92, 32.87], [-4.61, 4.94, 29.92], [-6.02, 7.79, 29.85], [-6.3, 7.83, 26.78], [-4.6, 4.78, 27.05], [-0.35, 3.5, 35.76], [-1.77, 6.35, 35.93], [-1.77, 6.34, 32.88], [-0.35, 3.5, 32.87], [-0.31, 3.48, 29.9], [-1.79, 6.39, 29.88], [-1.75, 6.17, 26.89], [-0.64, 3.43, 27.02], [5.36, 6.35, 35.76], [3.93, 9.2, 35.93], [3.93, 9.2, 32.88], [5.35, 6.35, 32.87], [5.35, 6.32, 29.87], [3.91, 9.17, 29.99], [3.83, 9.15, 27.04], [5.32, 6.37, 26.86]], "largest_force_eV_per_A": 0.07}, "notes_on_the_results": {"warnings": ["The joined cell has rearranged, moving an atom of O in HfO₂ by 2.1 Å, and another search could end elsewhere."]}, "run_times": ["structure search with the learned potential PET-MAD and D3 (208 atoms): 688 s on 16 vCPUs (AMD EPYC).", "r²SCAN+rVV10 potentials and edges of a bulk crystal in our DFT code (6 atoms): 4 s on 16 vCPUs (AMD EPYC).", "HSE06 band edges of a bulk crystal in our DFT code (6 atoms): 7 s on 16 vCPUs (AMD EPYC).", "r²SCAN+rVV10 relaxation of a slab in our DFT code, 3 runs (40 to 208 atoms): 37 to 2,382 s each on 16 vCPUs (AMD EPYC).", "r²SCAN+rVV10 single point of a slab in our DFT code (208 atoms): 318 s on 60 vCPUs (AMD EPYC).", "r²SCAN+rVV10 single point of a slab in our DFT code, 2 runs (40 to 168 atoms): 39 to 533 s each on 16 vCPUs (AMD EPYC)."]}